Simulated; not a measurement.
{"material": "amorphous Ge₂₀Si₁₉S₄₀.₉Te₂₀.₁", "family": "chalcogenide glasses", "design": {"Ge": 20, "As": 0, "Sb": 0, "Si": 19, "Ga": 0, "chalcogens": {"S": 67, "Te": 33}}, "nominal_atomic_percent": {"Ge": 20, "Si": 19, "S": 40.87, "Te": 20.13}, "method": "One small cell of this glass, which a learned potential quenched from the melt. r²SCAN-D3 in the DFT code relaxed the atoms without spin, in a cell whose volume the potential had set, and HSE06 was run on the result. A gap lies between a cell's highest filled and lowest empty levels at Γ. The gap without tail states leaves about four orbitals per hundred atoms out of each band. The formation energy is from the elements' crystals, with no correction. The quench is many orders of magnitude faster than any real melt's, and the glass has no hydrogen or pores, so a deposited film may be denser or lighter. This composition may crystallise or unmix when it is really melted. In tests r²SCAN-D3 lowered the potential's resting cells by 20 to 75 meV/atom, so the potential's structures are approximate.", "check_against_measurements": "None of these values has been checked against measurements.", "atoms_in_the_cell": {"Ge": 16, "S": 33, "Si": 16, "Te": 16}, "shows_crystalline_order": false, "formation_energy_ev_per_atom": -0.321, "r2scan_gap_ev": 0.808, "r2scan_gap_without_tail_states_ev": 1.674, "hse06_gap_ev": 1.172, "hse06_gap_without_tail_states_ev": 2.149, "relaxation": {"converged": true, "steps": 28, "energy_change_ev": -2.052, "largest_force_left_ev_per_angstrom": 0.042}, "structure_from_the_learned_potential": {"cubic_cell_side_angstrom": 13.672, "positions_angstrom": {"Ge": [[13.222, 11.056, 11.745], [12.755, 0.191, 9.464], [4.464, 1.705, 1.628], [10.981, 10.215, 11.132], [5.896, 13.319, 1.838], [6.946, 12.187, 8.161], [6.556, 12.599, 4.833], [13.592, 1.978, 1.296], [10.699, 4.185, 10.022], [2.39, 2.308, 0.278], [13.526, 3.614, 4.523], [13.131, 3.581, 10.347], [13.481, 6.443, 8.906], [10.97, 2.244, 6.959], [10.788, 7.702, 11.573], [10.667, 12.746, 8.674]], "S": [[8.988, 13.239, 10.208], [8.72, 12.118, 13.423], [4.339, 6.16, 2.864], [3.167, 11.888, 0.329], [5.117, 7.78, 5.975], [6.161, 10.011, 0.558], [4.178, 9.469, 11.541], [5.669, 4.386, 11.562], [5.928, 3.423, 1.238], [11.881, 5.991, 12.748], [9.394, 4.862, 1.421], [11.169, 1.829, 1.238], [1.93, 8.121, 4.99], [8.257, 7.574, 6.823], [5.639, 12.692, 11.833], [7.585, 10.798, 5.925], [0.669, 8.574, 8.345], [8.802, 7.12, 12.539], [9.558, 2.901, 8.561], [4.978, 11.136, 8.8], [13.231, 6.041, 6.619], [2.979, 5.278, 9.999], [3.216, 8.404, 1.022], [6.95, 4.915, 4.325], [5.88, 7.348, 9.48], [4.918, 12.013, 3.46], [7.569, 9.929, 10.775], [1.326, 11.23, 3.407], [13.52, 8.211, 2.118], [2.637, 4.565, 13.508], [9.307, 3.786, 11.799], [12.63, 9.334, 5.297], [7.165, 8.345, 3.469]], "Si": [[11.034, 3.702, 2.131], [7.073, 8.761, 5.523], [1.204, 9.025, 0.699], [1.341, 11.231, 1.258], [5.098, 5.361, 9.765], [8.964, 11.456, 11.406], [5.62, 10.845, 10.77], [6.594, 12.0, 13.617], [3.547, 4.06, 11.671], [0.274, 8.002, 6.361], [5.324, 4.272, 3.076], [4.136, 9.993, 13.612], [5.915, 6.75, 4.103], [9.875, 5.372, 13.059], [6.403, 6.786, 7.504], [0.532, 9.272, 3.867]], "Te": [[12.258, 1.442, 11.66], [8.061, 0.238, 3.179], [13.385, 4.657, 1.971], [13.517, 2.251, 7.909], [13.059, 12.46, 0.315], [3.889, 2.457, 4.063], [10.969, 10.189, 8.542], [10.756, 3.812, 4.681], [0.987, 12.206, 9.918], [5.905, 0.502, 6.74], [10.176, 13.537, 6.262], [10.63, 6.7, 9.114], [0.601, 8.677, 11.982], [0.338, 1.071, 3.739], [2.821, 1.662, 11.47], [6.041, 4.325, 7.687]]}}, "structure_relaxed_by_dft": {"cubic_cell_side_angstrom": 13.672, "positions_angstrom": {"Ge": [[13.072, 10.92, 11.996], [12.684, 0.272, 9.897], [4.609, 1.982, 1.009], [10.848, 10.186, 11.274], [5.827, 13.659, 1.937], [6.922, 12.072, 8.327], [6.292, 13.085, 4.887], [13.404, 1.366, 1.627], [10.856, 4.203, 10.134], [2.43, 2.018, 13.192], [0.395, 3.503, 4.459], [13.373, 3.621, 10.503], [13.47, 6.599, 9.277], [11.078, 2.313, 7.004], [10.503, 7.721, 11.669], [10.576, 12.864, 9.014]], "S": [[8.913, 13.29, 10.563], [8.685, 11.975, 0.108], [5.816, 6.493, 1.684], [2.872, 11.743, 0.655], [5.449, 7.95, 4.974], [5.971, 10.018, 1.013], [4.087, 9.483, 11.828], [5.423, 5.116, 10.99], [6.542, 3.28, 0.744], [11.862, 6.249, 12.766], [9.661, 4.911, 1.623], [10.944, 1.52, 1.748], [1.758, 7.5, 4.966], [8.026, 8.01, 6.948], [5.583, 12.656, 12.258], [7.467, 11.098, 5.696], [0.664, 8.52, 8.253], [8.71, 7.132, 12.893], [9.672, 2.981, 8.602], [4.858, 11.423, 9.201], [13.342, 5.603, 7.15], [2.635, 5.137, 9.348], [3.106, 8.189, 1.172], [7.289, 4.905, 4.067], [4.887, 7.783, 8.544], [4.654, 12.533, 3.54], [7.477, 9.967, 11.029], [1.084, 10.719, 3.673], [13.335, 7.816, 2.086], [2.529, 4.389, 12.921], [9.433, 3.829, 11.891], [12.392, 8.581, 5.293], [8.295, 8.405, 3.435]], "Si": [[11.138, 3.491, 2.307], [7.353, 9.079, 5.227], [1.069, 8.752, 0.795], [1.102, 10.903, 1.541], [4.663, 5.707, 9.104], [8.857, 11.469, 11.699], [5.528, 10.865, 11.1], [6.554, 11.988, 0.367], [3.492, 4.126, 11.078], [0.208, 7.52, 6.464], [5.92, 4.43, 2.388], [3.987, 9.912, 0.248], [6.827, 6.862, 3.463], [9.945, 5.4, 13.223], [6.108, 7.07, 6.967], [0.334, 8.703, 3.92]], "Te": [[12.478, 1.597, 12.056], [7.921, 0.647, 3.371], [13.475, 4.229, 1.787], [13.512, 2.053, 8.11], [12.673, 11.96, 0.695], [3.921, 3.245, 3.257], [10.876, 10.314, 8.699], [11.21, 4.039, 4.911], [0.826, 12.128, 10.21], [5.557, 0.374, 7.096], [10.195, 13.593, 6.543], [10.448, 6.751, 9.254], [0.598, 8.61, 12.046], [0.362, 0.895, 4.243], [3.419, 1.68, 10.697], [5.859, 4.636, 7.146]]}}, "run_times": ["a learned potential's quench at 0.5 K/ps in LAMMPS, 4 melts to a run, 4 runs (399 to 401 atoms): 6,663 to 7,949 s each on 4 vCPUs (AMD EPYC).", "a learned potential's quench of 6 small cells in LAMMPS (80 atoms): 302 s on 4 vCPUs (AMD EPYC).", "r²SCAN-D3 relaxation, 6 runs (79 to 81 atoms): 95 to 273 s each on 16 vCPUs (AMD EPYC).", "r²SCAN-D3 single point, 6 runs (79 to 81 atoms): 10 to 16 s each on 16 vCPUs (AMD EPYC, Intel Xeon).", "HSE06 single point, 6 runs (79 to 81 atoms): 24 to 46 s each on 16 vCPUs (AMD EPYC, Intel Xeon)."]}